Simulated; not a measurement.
{"series": "Thermal ALD on tetragonal WSi₂(112) with SiH4", "what_changes": "the metal's precursor", "about": "These values are gathered from the members' own records, and the series may have further members that aren't given here. A pair of members is compared in the methods that have both. The methods disagree on it if two put it in opposite orders, each by more than any stated margin, and it's otherwise too close to tell if one is within that margin. Signs are counted likewise. A percentage is null where the mean size is within the margin. Agreement between methods doesn't show that they're right.", "quantities": [{"quantity": "the lowest temperature at which the film grows, limited or not, in K", "methods_and_checks": ["Our own mean-field simulations of thermal ALD on one face of the film, every 25 °C from 50 to 650 °C, with rate constants from plane-wave DFT: rev-vdW-DF2's structures and vibrations, and each functional's single points. Doses are 10 Pa of the precursor for 2 s and 100 Pa of each co-reactant for 10 s. optB88-vdW is close kin to rev-vdW-DF2, and RPBE has no dispersion, which can give a molecule a false barrier to landing. The model has only the film's own surface and buries free carbon only where a quantity says so, so it can miss the decomposition that ends a real window. It assumes that by-products never return, so that an uphill cycle can run, that a dose of Si or B limits itself, and that just one layer of a compound film can react in a cycle, and mixes freely. It also assumes that H and a co-reactant's own species don't crowd the precursor's, though in DFT's layers they do. Many windows rest on that, so a note gives rev-vdW-DF2's value with shared crowding where it differs. Each cycle has its own list of steps, whose choice can change a carbon-bearing precursor's growth hundreds of times, and decide whether there is any. A full layer can jam, since a step's products need their whole size in it, which can give a false lack of growth. Growth can be very sensitive to those sizes: making one residue 7% smaller cut one cycle's a hundredfold, and giving fragments that differ only in H their own sizes, in place of one, moved some onsets by over 200 K, in several functionals alike. Growth counts as the film's where it's near its composition, the precursor doesn't go on depositing with its residues, and no one foreign solid stays favoured, with over one atom a nm² of its foreign elements on the face, through all the doses (in unlimited growth, the precursor's) of the last cycle, or of most of the last ones where they swing. One usually is after some dose, so a real film may be impure. Growth doesn't count as self-limited where a longer dose of the precursor, or of a co-reactant with Al or Zn, was found to raise the deposit steeply, to several layers. All four functionals put every checked deposition from a halide, a carbonyl or RuO4 too far uphill, by about half of its enthalpy's mean size, so a lack of growth, or etching, may be false even where they agree. This model missed our pass mark against published processes (70% of each outcome right, and temperatures within 50 K, better than guessing their median and 75% in order). So did an earlier version, whose cases guided its changes. It ran at its own doses, on flat faces, and is fitted to no case, but wasn't built blind to any. Growth counted, self-limited or not, at any temperature that the paper tried, unless one foreign solid stayed favoured. The figures are rev-vdW-DF2's. Its new cases are too few for a pass. Of 6 processes that grew the metal, it grew it in 3, but all of those are just old cases with one more dose. In 6 that grew an oxide or a nitride, it grew no metal, but nothing else either. For 7 precursors, its temperatures of decomposition were a mean 219 K from the published ones (42% of the absolute temperature; +162 K with its sign), or 120 K (23%; +40 K) if their carbon can become graphite, against 85 K for guessing their median. Many of the published ones are only upper bounds, and one is disputed. On the old cases, which are no test of the changes, it grew the metal in 19 of the 24 that did (RPBE in 4, and rev-vdW-DF2 in 2 if every adsorbate crowds every other), and wrongly in 3 of the 11 that didn't. It was off by 78 K (16%; +58 K) in 18 lowest reported temperatures of growth, against 47 K for guessing, and by 267 K (50%; +255 K) in 8 of decomposition, or 126 K (24%; +37 K) with graphite, against 86 K. Temperatures outside 50 to 650 °C count as those ends, and without graphite 9 of the 15 precursors didn't decompose below 650 °C. Most of the processes that grew the metal burn the ligands of Ru, Rh or Ir, and none confirms the model's growth from a chloride, or of a silicide or an aluminide. The model also missed our pass mark on published processes for Co, Cu, Ni, Pt, W and four nitrides, with no silicide or aluminide among them. They were listed beforehand, but the model was then changed after runs on closely related cycles, and a few weren't calculated. In rev-vdW-DF2 it grew the metal in 13 of 15 that did (7 if every adsorbate crowds every other, and 4 in RPBE), though two of those were only a Cu precursor's own decomposition. The count stayed at 13 until more of nitrogen's steps were added, which made it 14, but that came after these results had been seen, so the gain is no test. It grew the metal in just 2 of 12 more that had been set aside as poorer tests. It grew a conducting nitride in 2 of 10 that did, and only from 450 °C. Of 28 that gave an oxide, another nitride or nothing, it wrongly grew the conductor in 11 (4 with that crowding), and nothing in 14. With O₂ or O₃ as the only co-reactant, all 12 processes of Co, Cu, Ni and W really gave oxides, but it gave the metal in 7. It was off by a mean 122 K (23% of the absolute temperature; +89 K with its sign) in 11 lowest reported temperatures of growth, most of all on the nitrides, against 79 K for guessing their median. In 11 temperatures of decomposition, many only bounds and none on Cu or Ni, it was off by 264 K (51%; +264 K), or 135 K (26%; +84 K) with graphite, against 66 K. Those figures count as 650 °C the 2 that didn't grow below that, and the 7 that didn't decompose (1 with graphite)."], "members": [{"member": "W((CH3)3CN)2(N(CH3)2)2", "note": "None up to 923 K in rev-vdW-DF2, r²SCAN+rVV10, optB88-vdW and RPBE. Any metal from the precursor by itself grows at this compound face's rates, though it would soon cover the face, so such growth may be false. The precursor's carbon has no sink in the model's main runs, so any that stays shuts the face, and limits the growth by assumption. A lack of deposition by the precursor alone, or a window's upper end, is therefore no sign that it's stable. In the other limit, if its carbon can also become graphite with no barrier, which may be too easy, the precursor alone first goes on depositing at 600 °C in rev-vdW-DF2. Only bare C atoms and chains become graphite, so any other fragments can jam the face, and delay that by over 100 K. Near or below the simulated amounts of N* and Si*, DFT's layers rebuild the face or react, so their saturation is unsure, and a real face may go on reacting."}, {"member": "W(C6H6)2", "note": "None up to 923 K in rev-vdW-DF2, r²SCAN+rVV10, optB88-vdW and RPBE. The cycles already deposit from 923 K in rev-vdW-DF2 (solid SiC) and 923 K in optB88-vdW (solid SiC), and only the favouring of that solid keeps this from counting. How much of it would form wasn't calculated. The precursor's carbon has no sink in the model's main runs, so any that stays shuts the face, and limits the growth by assumption. A lack of deposition by the precursor alone, or a window's upper end, is therefore no sign that it's stable. In the other limit, if its carbon can also become graphite with no barrier, which may be too easy, the precursor alone first goes on depositing at 650 °C in rev-vdW-DF2. Only bare C atoms and chains become graphite, so any other fragments can jam the face, and delay that by over 100 K. Near or below the simulated amounts of Si*, DFT's layers rebuild the face or react, so their saturation is unsure, and a real face may go on reacting."}, {"member": "W(CH3)6", "note": "None up to 923 K in rev-vdW-DF2, r²SCAN+rVV10, optB88-vdW and RPBE. The cycles already deposit from 548 K in rev-vdW-DF2 (solid C), 523 K in r²SCAN+rVV10 (solid C) and 573 K in optB88-vdW (solid C), and only the favouring of that solid keeps this from counting. How much of it would form wasn't calculated. Any metal from the precursor by itself grows at this compound face's rates, though it would soon cover the face, so such growth may be false. The precursor's carbon has no sink in the model's main runs, so any that stays shuts the face, and limits the growth by assumption. A lack of deposition by the precursor alone, or a window's upper end, is therefore no sign that it's stable. In the other limit, if its carbon can also become graphite with no barrier, which may be too easy, the precursor alone first goes on depositing at 275 °C in rev-vdW-DF2. Only bare C atoms and chains become graphite, so any other fragments can jam the face, and delay that by over 100 K. Near or below the simulated amounts of CHC* and Si*, DFT's layers rebuild the face or react, so their saturation is unsure, and a real face may go on reacting."}, {"member": "W(CO)6", "note": "None up to 923 K in RPBE. With shared crowding, none. The cycles already deposit from 523 K in rev-vdW-DF2 (solid SiC), 548 K in r²SCAN+rVV10 (solid SiC) and 498 K in optB88-vdW (solid SiC), and only the favouring of that solid keeps this from counting. How much of it would form wasn't calculated. Any metal from the precursor by itself grows at this compound face's rates, though it would soon cover the face, so such growth may be false. The precursor's carbon has no sink in the model's main runs, so any that stays shuts the face, and limits the growth by assumption. A lack of deposition by the precursor alone, or a window's upper end, is therefore no sign that it's stable. In the other limit, if its carbon can also become graphite with no barrier, which may be too easy, the precursor alone first goes on depositing at 250 °C in rev-vdW-DF2. Only bare C atoms and chains become graphite, so any other fragments can jam the face, and delay that by over 100 K. Near or below the simulated amounts of Si*, DFT's layers rebuild the face or react, so their saturation is unsure, and a real face may go on reacting.", "rev-vdW-DF2": 673.0, "r²SCAN+rVV10": 873.0, "optB88-vdW": 698.0}, {"member": "WBr5", "note": "None up to 923 K in RPBE. With shared crowding, 923 K. Any metal from the precursor by itself grows at this compound face's rates, though it would soon cover the face, so such growth may be false. WBr4 (which is assumed to be as volatile as WCl4) leaves as fast as its vapour pressure in the model allows at 150 °C in rev-vdW-DF2; 200 °C in optB88-vdW. That rate is an upper bound, and the pressure can be several powers of ten off, so any etching, onset or end of growth there is unsure. Whether the film grows up to 400 °C in rev-vdW-DF2 is reversed if a metal atom can join or leave the film with one halogen, as at a kink. In rev-vdW-DF2 at 275 to 400 °C a dose converts or removes nearly all of the main solid in the one layer within reach, so with a deeper reach it might go on. Near or below the simulated amounts of Br* and Si*, DFT's layers rebuild the face or react, so their saturation is unsure, and a real face may go on reacting.", "rev-vdW-DF2": 548.0, "r²SCAN+rVV10": 623.0, "optB88-vdW": 573.0}, {"member": "WCl5", "note": "With shared crowding, none. At 375 °C rev-vdW-DF2 favours solid WCl3 after WCl5, by 0.11 eV an atom. The model keeps such atoms on top, for another dose to remove, so a real film may be less pure, or that solid. WCl4 leaves as fast as its vapour pressure in the model allows at 125 to 150 °C in rev-vdW-DF2; 75 °C in r²SCAN+rVV10; 175 °C in optB88-vdW. That rate is an upper bound, and the pressure can be several powers of ten off, so any etching, onset or end of growth there is unsure. Up to 400 °C the film is etched as WCl4 in only some functionals (375 to 400 °C in RPBE), so that may be their error. Whether the film grows up to 400 °C in rev-vdW-DF2 is reversed if a metal atom can join or leave the film with one halogen, as at a kink. In rev-vdW-DF2 at 275 to 400 °C a dose converts or removes nearly all of the main solid in the one layer within reach, so with a deeper reach it might go on. Near or below the simulated amounts of Cl* and Si*, DFT's layers rebuild the face or react, so their saturation is unsure, and a real face may go on reacting.", "rev-vdW-DF2": 598.0, "r²SCAN+rVV10": 673.0, "optB88-vdW": 598.0, "RPBE": 898.0}, {"member": "WCl6", "note": "None up to 923 K in RPBE. With shared crowding, none. At 375 °C rev-vdW-DF2 favours solid WCl3 after WCl6, by 0.11 eV an atom. The model keeps such atoms on top, for another dose to remove, so a real film may be less pure, or that solid. Up to 400 °C the film is etched as WCl5 in only some functionals (325 °C in RPBE), so that may be their error. Up to 400 °C the film is etched as WCl4 in only some functionals (350 to 400 °C in RPBE), so that may be their error. Whether the film grows up to 400 °C in rev-vdW-DF2 is reversed if a metal atom can join or leave the film with one halogen, as at a kink. In rev-vdW-DF2 at 250 to 400 °C a dose converts or removes nearly all of the main solid in the one layer within reach, so with a deeper reach it might go on. Near or below the simulated amounts of Cl* and Si*, DFT's layers rebuild the face or react, so their saturation is unsure, and a real face may go on reacting.", "rev-vdW-DF2": 623.0, "r²SCAN+rVV10": 698.0, "optB88-vdW": 648.0}, {"member": "WF6", "note": "With shared crowding, none. In rev-vdW-DF2 at 300 to 400 °C a dose converts or removes nearly all of the main solid in the one layer within reach, so with a deeper reach it might go on. Near or below the simulated amounts of F* and Si*, DFT's layers rebuild the face or react, so their saturation is unsure, and a real face may go on reacting.", "rev-vdW-DF2": 598.0, "r²SCAN+rVV10": 623.0, "optB88-vdW": 623.0, "RPBE": 898.0}, {"member": "WO2Cl2", "note": "None up to 923 K in rev-vdW-DF2, r²SCAN+rVV10, optB88-vdW and RPBE. The cycles already deposit from 848 K in rev-vdW-DF2 (solid SiO2) and 848 K in optB88-vdW (solid SiO2), and only the favouring of that solid keeps this from counting. How much of it would form wasn't calculated. SiO leaves as fast as its vapour pressure in the model allows at 550 to 650 °C in rev-vdW-DF2; 550 to 650 °C in optB88-vdW; 425 to 475 °C in RPBE. That rate is an upper bound, and the pressure can be several powers of ten off, so any etching, onset or end of growth there is unsure. In rev-vdW-DF2 WO2Cl2's dose is over 10,000 times its vapour pressure at 50 °C, so it would probably just condense there. The model doesn't let it, so any growth there may be false. Near or below the simulated amounts of O* and Si*, DFT's layers rebuild the face or react, so their saturation is unsure, and a real face may go on reacting."}, {"member": "WOCl4", "note": "None up to 923 K in rev-vdW-DF2, r²SCAN+rVV10 and optB88-vdW. The cycles already deposit from 848 K in rev-vdW-DF2 (solid SiO2) and 848 K in optB88-vdW (solid SiO2), and only the favouring of that solid keeps this from counting. How much of it would form wasn't calculated. SiO or WOCl3 leaves as fast as its vapour pressure in the model allows at 550 to 625 °C in rev-vdW-DF2; 150 and 550 to 650 °C in optB88-vdW; 425 to 450 °C in RPBE. That rate is an upper bound, and the pressure can be several powers of ten off, so any etching, onset or end of growth there is unsure. Near or below the simulated amounts of O* and Si*, DFT's layers rebuild the face or react, so their saturation is unsure, and a real face may go on reacting.", "RPBE": 898.0}, {"member": "WOF4", "note": "None up to 923 K in r²SCAN+rVV10 and RPBE. With shared crowding, none. The cycles already deposit from 848 K in rev-vdW-DF2 (solid SiO2) and 848 K in optB88-vdW (solid SiO2), and only the favouring of that solid keeps this from counting. How much of it would form wasn't calculated. SiO leaves as fast as its vapour pressure in the model allows at 550 to 600 °C in rev-vdW-DF2; 550 to 650 °C in optB88-vdW. That rate is an upper bound, and the pressure can be several powers of ten off, so any etching, onset or end of growth there is unsure. Near or below the simulated amounts of F*, O* and Si*, DFT's layers rebuild the face or react, so their saturation is unsure, and a real face may go on reacting.", "rev-vdW-DF2": 898.0, "optB88-vdW": 923.0}], "agreement": {"margin": 25.0, "all methods but RPBE": {"on_each_member's_sign": {"agree": 6, "disagree": 0}, "on_each_pair's_order": {"agree": 10, "disagree": 0, "too_close_to_tell": 5}}, "all methods": {"on_each_member's_sign": {"agree": 6, "disagree": 0}, "on_each_pair's_order": {"agree": 10, "disagree": 0, "too_close_to_tell": 5}}, "optB88-vdW against rev-vdW-DF2": {"on_each_member's_sign": {"agree": 6, "disagree": 0}, "on_each_pair's_order": {"agree": 11, "disagree": 0, "too_close_to_tell": 4}, "mean_difference": 20.8, "mean_absolute_difference_as_percent_of_the_mean_size": 3.2, "mean_absolute_difference_in_changes_between_members_as_percent_of_their_mean_size": 6.2}, "r²SCAN+rVV10 against rev-vdW-DF2": {"on_each_member's_sign": {"agree": 5, "disagree": 0}, "on_each_pair's_order": {"agree": 6, "disagree": 0, "too_close_to_tell": 4}, "mean_difference": 90.0, "mean_absolute_difference_as_percent_of_the_mean_size": 14.8, "mean_absolute_difference_in_changes_between_members_as_percent_of_their_mean_size": 127.3}, "RPBE against rev-vdW-DF2": {"on_each_member's_sign": {"agree": 2, "disagree": 0}, "on_each_pair's_order": {"agree": 0, "disagree": 0, "too_close_to_tell": 1}, "mean_difference": 300.0, "mean_absolute_difference_as_percent_of_the_mean_size": 50.2, "mean_absolute_difference_in_changes_between_members_as_percent_of_their_mean_size": null}}}, {"quantity": "the lowest temperature at which the precursor by itself goes on depositing its metal, or a carbide, nitride, oxide or phosphide of it, in K", "methods_and_checks": ["Our own mean-field simulations of thermal ALD on one face of the film, every 25 °C from 50 to 650 °C, with rate constants from plane-wave DFT: rev-vdW-DF2's structures and vibrations, and each functional's single points. Doses are 10 Pa of the precursor for 2 s and 100 Pa of each co-reactant for 10 s. optB88-vdW is close kin to rev-vdW-DF2, and RPBE has no dispersion, which can give a molecule a false barrier to landing. The model has only the film's own surface and buries free carbon only where a quantity says so, so it can miss the decomposition that ends a real window. It assumes that by-products never return, so that an uphill cycle can run, that a dose of Si or B limits itself, and that just one layer of a compound film can react in a cycle, and mixes freely. It also assumes that H and a co-reactant's own species don't crowd the precursor's, though in DFT's layers they do. Many windows rest on that, so a note gives rev-vdW-DF2's value with shared crowding where it differs. Each cycle has its own list of steps, whose choice can change a carbon-bearing precursor's growth hundreds of times, and decide whether there is any. A full layer can jam, since a step's products need their whole size in it, which can give a false lack of growth. Growth can be very sensitive to those sizes: making one residue 7% smaller cut one cycle's a hundredfold, and giving fragments that differ only in H their own sizes, in place of one, moved some onsets by over 200 K, in several functionals alike. Growth counts as the film's where it's near its composition, the precursor doesn't go on depositing with its residues, and no one foreign solid stays favoured, with over one atom a nm² of its foreign elements on the face, through all the doses (in unlimited growth, the precursor's) of the last cycle, or of most of the last ones where they swing. One usually is after some dose, so a real film may be impure. Growth doesn't count as self-limited where a longer dose of the precursor, or of a co-reactant with Al or Zn, was found to raise the deposit steeply, to several layers. All four functionals put every checked deposition from a halide, a carbonyl or RuO4 too far uphill, by about half of its enthalpy's mean size, so a lack of growth, or etching, may be false even where they agree. This model missed our pass mark against published processes (70% of each outcome right, and temperatures within 50 K, better than guessing their median and 75% in order). So did an earlier version, whose cases guided its changes. It ran at its own doses, on flat faces, and is fitted to no case, but wasn't built blind to any. Growth counted, self-limited or not, at any temperature that the paper tried, unless one foreign solid stayed favoured. The figures are rev-vdW-DF2's. Its new cases are too few for a pass. Of 6 processes that grew the metal, it grew it in 3, but all of those are just old cases with one more dose. In 6 that grew an oxide or a nitride, it grew no metal, but nothing else either. For 7 precursors, its temperatures of decomposition were a mean 219 K from the published ones (42% of the absolute temperature; +162 K with its sign), or 120 K (23%; +40 K) if their carbon can become graphite, against 85 K for guessing their median. Many of the published ones are only upper bounds, and one is disputed. On the old cases, which are no test of the changes, it grew the metal in 19 of the 24 that did (RPBE in 4, and rev-vdW-DF2 in 2 if every adsorbate crowds every other), and wrongly in 3 of the 11 that didn't. It was off by 78 K (16%; +58 K) in 18 lowest reported temperatures of growth, against 47 K for guessing, and by 267 K (50%; +255 K) in 8 of decomposition, or 126 K (24%; +37 K) with graphite, against 86 K. Temperatures outside 50 to 650 °C count as those ends, and without graphite 9 of the 15 precursors didn't decompose below 650 °C. Most of the processes that grew the metal burn the ligands of Ru, Rh or Ir, and none confirms the model's growth from a chloride, or of a silicide or an aluminide. The model also missed our pass mark on published processes for Co, Cu, Ni, Pt, W and four nitrides, with no silicide or aluminide among them. They were listed beforehand, but the model was then changed after runs on closely related cycles, and a few weren't calculated. In rev-vdW-DF2 it grew the metal in 13 of 15 that did (7 if every adsorbate crowds every other, and 4 in RPBE), though two of those were only a Cu precursor's own decomposition. The count stayed at 13 until more of nitrogen's steps were added, which made it 14, but that came after these results had been seen, so the gain is no test. It grew the metal in just 2 of 12 more that had been set aside as poorer tests. It grew a conducting nitride in 2 of 10 that did, and only from 450 °C. Of 28 that gave an oxide, another nitride or nothing, it wrongly grew the conductor in 11 (4 with that crowding), and nothing in 14. With O₂ or O₃ as the only co-reactant, all 12 processes of Co, Cu, Ni and W really gave oxides, but it gave the metal in 7. It was off by a mean 122 K (23% of the absolute temperature; +89 K with its sign) in 11 lowest reported temperatures of growth, most of all on the nitrides, against 79 K for guessing their median. In 11 temperatures of decomposition, many only bounds and none on Cu or Ni, it was off by 264 K (51%; +264 K), or 135 K (26%; +84 K) with graphite, against 66 K. Those figures count as 650 °C the 2 that didn't grow below that, and the 7 that didn't decompose (1 with graphite)."], "members": [{"member": "W((CH3)3CN)2(N(CH3)2)2", "note": "No temperature can be given in RPBE. Any metal from the precursor by itself grows at this compound face's rates, though it would soon cover the face, so such growth may be false. The precursor's carbon has no sink in the model's main runs, so any that stays shuts the face, and limits the growth by assumption. A lack of deposition by the precursor alone, or a window's upper end, is therefore no sign that it's stable. In the other limit, if its carbon can also become graphite with no barrier, which may be too easy, the precursor alone first goes on depositing at 600 °C in rev-vdW-DF2. Only bare C atoms and chains become graphite, so any other fragments can jam the face, and delay that by over 100 K. Near or below the simulated amounts of N*, DFT's layers rebuild the face or react, so their saturation is unsure, and a real face may go on reacting.", "rev-vdW-DF2": 873.0, "r²SCAN+rVV10": 873.0, "optB88-vdW": 873.0}, {"member": "W(C6H6)2", "note": "No temperature can be given in rev-vdW-DF2, r²SCAN+rVV10, optB88-vdW and RPBE. The precursor's carbon has no sink in the model's main runs, so any that stays shuts the face, and limits the growth by assumption. A lack of deposition by the precursor alone, or a window's upper end, is therefore no sign that it's stable. In the other limit, if its carbon can also become graphite with no barrier, which may be too easy, the precursor alone first goes on depositing at 650 °C in rev-vdW-DF2. Only bare C atoms and chains become graphite, so any other fragments can jam the face, and delay that by over 100 K."}, {"member": "W(CH3)6", "note": "No temperature can be given in RPBE. With shared crowding, 573 K. Any metal from the precursor by itself grows at this compound face's rates, though it would soon cover the face, so such growth may be false. The precursor's carbon has no sink in the model's main runs, so any that stays shuts the face, and limits the growth by assumption. A lack of deposition by the precursor alone, or a window's upper end, is therefore no sign that it's stable. In the other limit, if its carbon can also become graphite with no barrier, which may be too easy, the precursor alone first goes on depositing at 275 °C in rev-vdW-DF2. Only bare C atoms and chains become graphite, so any other fragments can jam the face, and delay that by over 100 K. Near or below the simulated amounts of CHC*, DFT's layers rebuild the face or react, so their saturation is unsure, and a real face may go on reacting.", "rev-vdW-DF2": 548.0, "r²SCAN+rVV10": 523.0, "optB88-vdW": 573.0}, {"member": "W(CO)6", "note": "No temperature can be given in RPBE. Any metal from the precursor by itself grows at this compound face's rates, though it would soon cover the face, so such growth may be false. The precursor's carbon has no sink in the model's main runs, so any that stays shuts the face, and limits the growth by assumption. A lack of deposition by the precursor alone, or a window's upper end, is therefore no sign that it's stable. In the other limit, if its carbon can also become graphite with no barrier, which may be too easy, the precursor alone first goes on depositing at 250 °C in rev-vdW-DF2. Only bare C atoms and chains become graphite, so any other fragments can jam the face, and delay that by over 100 K.", "rev-vdW-DF2": 523.0, "r²SCAN+rVV10": 573.0, "optB88-vdW": 523.0}, {"member": "WBr5", "note": "None up to 923 K in r²SCAN+rVV10 and optB88-vdW. Any metal from the precursor by itself grows at this compound face's rates, though it would soon cover the face, so such growth may be false. WBr4 (which is assumed to be as volatile as WCl4) leaves as fast as its vapour pressure in the model allows at 150 °C in rev-vdW-DF2; 200 °C in optB88-vdW. That rate is an upper bound, and the pressure can be several powers of ten off, so any etching, onset or end of growth there is unsure. Near or below the simulated amounts of Br*, DFT's layers rebuild the face or react, so their saturation is unsure, and a real face may go on reacting.", "rev-vdW-DF2": 923.0, "RPBE": 623.0}, {"member": "WCl5", "note": "None up to 923 K in rev-vdW-DF2, r²SCAN+rVV10, optB88-vdW and RPBE. WCl4 leaves as fast as its vapour pressure in the model allows at 125 °C in rev-vdW-DF2; 75 °C in r²SCAN+rVV10. That rate is an upper bound, and the pressure can be several powers of ten off, so any etching, onset or end of growth there is unsure. Near or below the simulated amounts of Cl*, DFT's layers rebuild the face or react, so their saturation is unsure, and a real face may go on reacting."}, {"member": "WCl6", "note": "None up to 923 K in rev-vdW-DF2, r²SCAN+rVV10, optB88-vdW and RPBE. Near or below the simulated amounts of Cl*, DFT's layers rebuild the face or react, so their saturation is unsure, and a real face may go on reacting."}, {"member": "WF6", "note": "None up to 923 K in rev-vdW-DF2, r²SCAN+rVV10, optB88-vdW and RPBE. Near or below the simulated amounts of F*, DFT's layers rebuild the face or react, so their saturation is unsure, and a real face may go on reacting."}, {"member": "WO2Cl2", "note": "None up to 923 K in rev-vdW-DF2, r²SCAN+rVV10, optB88-vdW and RPBE. SiO leaves as fast as its vapour pressure in the model allows at 550 °C in rev-vdW-DF2; 425 °C in RPBE. That rate is an upper bound, and the pressure can be several powers of ten off, so any etching, onset or end of growth there is unsure. In rev-vdW-DF2 WO2Cl2's dose is over 10,000 times its vapour pressure at 50 °C, so it would probably just condense there. The model doesn't let it, so any growth there may be false. Near or below the simulated amounts of O*, DFT's layers rebuild the face or react, so their saturation is unsure, and a real face may go on reacting."}, {"member": "WOCl4", "note": "None up to 923 K in rev-vdW-DF2, r²SCAN+rVV10, optB88-vdW and RPBE. WOCl3 leaves as fast as its vapour pressure in the model allows at 150 °C in optB88-vdW. That rate is an upper bound, and the pressure can be several powers of ten off, so any etching, onset or end of growth there is unsure. Near or below the simulated amounts of O*, DFT's layers rebuild the face or react, so their saturation is unsure, and a real face may go on reacting."}, {"member": "WOF4", "note": "None up to 923 K in rev-vdW-DF2, r²SCAN+rVV10, optB88-vdW and RPBE. Near or below the simulated amounts of F* and O*, DFT's layers rebuild the face or react, so their saturation is unsure, and a real face may go on reacting."}], "agreement": {"margin": 25.0, "all methods but RPBE": {"on_each_member's_sign": {"agree": 3, "disagree": 0}, "on_each_pair's_order": {"agree": 2, "disagree": 1}}, "all methods": {"on_each_member's_sign": {"agree": 4, "disagree": 0}, "on_each_pair's_order": {"agree": 2, "disagree": 1}}, "r²SCAN+rVV10 against rev-vdW-DF2": {"on_each_member's_sign": {"agree": 3, "disagree": 0}, "on_each_pair's_order": {"agree": 2, "disagree": 0, "too_close_to_tell": 1}, "mean_difference": 8.33, "mean_absolute_difference_as_percent_of_the_mean_size": 3.9, "mean_absolute_difference_in_changes_between_members_as_percent_of_their_mean_size": 21.4}, "optB88-vdW against rev-vdW-DF2": {"on_each_member's_sign": {"agree": 3, "disagree": 0}, "on_each_pair's_order": {"agree": 2, "disagree": 0, "too_close_to_tell": 1}, "mean_difference": 8.33, "mean_absolute_difference_as_percent_of_the_mean_size": 1.3, "mean_absolute_difference_in_changes_between_members_as_percent_of_their_mean_size": 7.1}}}, {"quantity": "the lowest temperature at which one dose of the precursor by itself leaves a C atom a nm² in broken ligands, in K", "methods_and_checks": ["Our own mean-field simulations of thermal ALD on one face of the film, every 25 °C from 50 to 650 °C, with rate constants from plane-wave DFT: rev-vdW-DF2's structures and vibrations, and each functional's single points. Doses are 10 Pa of the precursor for 2 s and 100 Pa of each co-reactant for 10 s. optB88-vdW is close kin to rev-vdW-DF2, and RPBE has no dispersion, which can give a molecule a false barrier to landing. The model has only the film's own surface and buries free carbon only where a quantity says so, so it can miss the decomposition that ends a real window. It assumes that by-products never return, so that an uphill cycle can run, that a dose of Si or B limits itself, and that just one layer of a compound film can react in a cycle, and mixes freely. It also assumes that H and a co-reactant's own species don't crowd the precursor's, though in DFT's layers they do. Many windows rest on that, so a note gives rev-vdW-DF2's value with shared crowding where it differs. Each cycle has its own list of steps, whose choice can change a carbon-bearing precursor's growth hundreds of times, and decide whether there is any. A full layer can jam, since a step's products need their whole size in it, which can give a false lack of growth. Growth can be very sensitive to those sizes: making one residue 7% smaller cut one cycle's a hundredfold, and giving fragments that differ only in H their own sizes, in place of one, moved some onsets by over 200 K, in several functionals alike. Growth counts as the film's where it's near its composition, the precursor doesn't go on depositing with its residues, and no one foreign solid stays favoured, with over one atom a nm² of its foreign elements on the face, through all the doses (in unlimited growth, the precursor's) of the last cycle, or of most of the last ones where they swing. One usually is after some dose, so a real film may be impure. Growth doesn't count as self-limited where a longer dose of the precursor, or of a co-reactant with Al or Zn, was found to raise the deposit steeply, to several layers. All four functionals put every checked deposition from a halide, a carbonyl or RuO4 too far uphill, by about half of its enthalpy's mean size, so a lack of growth, or etching, may be false even where they agree. This model missed our pass mark against published processes (70% of each outcome right, and temperatures within 50 K, better than guessing their median and 75% in order). So did an earlier version, whose cases guided its changes. It ran at its own doses, on flat faces, and is fitted to no case, but wasn't built blind to any. Growth counted, self-limited or not, at any temperature that the paper tried, unless one foreign solid stayed favoured. The figures are rev-vdW-DF2's. Its new cases are too few for a pass. Of 6 processes that grew the metal, it grew it in 3, but all of those are just old cases with one more dose. In 6 that grew an oxide or a nitride, it grew no metal, but nothing else either. For 7 precursors, its temperatures of decomposition were a mean 219 K from the published ones (42% of the absolute temperature; +162 K with its sign), or 120 K (23%; +40 K) if their carbon can become graphite, against 85 K for guessing their median. Many of the published ones are only upper bounds, and one is disputed. On the old cases, which are no test of the changes, it grew the metal in 19 of the 24 that did (RPBE in 4, and rev-vdW-DF2 in 2 if every adsorbate crowds every other), and wrongly in 3 of the 11 that didn't. It was off by 78 K (16%; +58 K) in 18 lowest reported temperatures of growth, against 47 K for guessing, and by 267 K (50%; +255 K) in 8 of decomposition, or 126 K (24%; +37 K) with graphite, against 86 K. Temperatures outside 50 to 650 °C count as those ends, and without graphite 9 of the 15 precursors didn't decompose below 650 °C. Most of the processes that grew the metal burn the ligands of Ru, Rh or Ir, and none confirms the model's growth from a chloride, or of a silicide or an aluminide. The model also missed our pass mark on published processes for Co, Cu, Ni, Pt, W and four nitrides, with no silicide or aluminide among them. They were listed beforehand, but the model was then changed after runs on closely related cycles, and a few weren't calculated. In rev-vdW-DF2 it grew the metal in 13 of 15 that did (7 if every adsorbate crowds every other, and 4 in RPBE), though two of those were only a Cu precursor's own decomposition. The count stayed at 13 until more of nitrogen's steps were added, which made it 14, but that came after these results had been seen, so the gain is no test. It grew the metal in just 2 of 12 more that had been set aside as poorer tests. It grew a conducting nitride in 2 of 10 that did, and only from 450 °C. Of 28 that gave an oxide, another nitride or nothing, it wrongly grew the conductor in 11 (4 with that crowding), and nothing in 14. With O₂ or O₃ as the only co-reactant, all 12 processes of Co, Cu, Ni and W really gave oxides, but it gave the metal in 7. It was off by a mean 122 K (23% of the absolute temperature; +89 K with its sign) in 11 lowest reported temperatures of growth, most of all on the nitrides, against 79 K for guessing their median. In 11 temperatures of decomposition, many only bounds and none on Cu or Ni, it was off by 264 K (51%; +264 K), or 135 K (26%; +84 K) with graphite, against 66 K. Those figures count as 650 °C the 2 that didn't grow below that, and the 7 that didn't decompose (1 with graphite)."], "members": [{"member": "W((CH3)3CN)2(N(CH3)2)2", "note": "None up to 923 K in RPBE. Perhaps lower in optB88-vdW. With shared crowding, 473 K. Any metal from the precursor by itself grows at this compound face's rates, though it would soon cover the face, so such growth may be false. The precursor's carbon has no sink in the model's main runs, so any that stays shuts the face, and limits the growth by assumption. A lack of deposition by the precursor alone, or a window's upper end, is therefore no sign that it's stable. In the other limit, if its carbon can also become graphite with no barrier, which may be too easy, the precursor alone first goes on depositing at 600 °C in rev-vdW-DF2. Only bare C atoms and chains become graphite, so any other fragments can jam the face, and delay that by over 100 K. Near or below the simulated amounts of N*, DFT's layers rebuild the face or react, so their saturation is unsure, and a real face may go on reacting.", "rev-vdW-DF2": 498.0, "r²SCAN+rVV10": 423.0, "optB88-vdW": 323.0}, {"member": "W(C6H6)2", "note": "None up to 923 K in RPBE. Perhaps lower in rev-vdW-DF2, r²SCAN+rVV10 and optB88-vdW. The precursor's carbon has no sink in the model's main runs, so any that stays shuts the face, and limits the growth by assumption. A lack of deposition by the precursor alone, or a window's upper end, is therefore no sign that it's stable. In the other limit, if its carbon can also become graphite with no barrier, which may be too easy, the precursor alone first goes on depositing at 650 °C in rev-vdW-DF2. Only bare C atoms and chains become graphite, so any other fragments can jam the face, and delay that by over 100 K.", "rev-vdW-DF2": 323.0, "r²SCAN+rVV10": 323.0, "optB88-vdW": 323.0}, {"member": "W(CH3)6", "note": "None up to 923 K in RPBE. With shared crowding, 673 K. Any metal from the precursor by itself grows at this compound face's rates, though it would soon cover the face, so such growth may be false. The precursor's carbon has no sink in the model's main runs, so any that stays shuts the face, and limits the growth by assumption. A lack of deposition by the precursor alone, or a window's upper end, is therefore no sign that it's stable. In the other limit, if its carbon can also become graphite with no barrier, which may be too easy, the precursor alone first goes on depositing at 275 °C in rev-vdW-DF2. Only bare C atoms and chains become graphite, so any other fragments can jam the face, and delay that by over 100 K. Near or below the simulated amounts of CHC*, DFT's layers rebuild the face or react, so their saturation is unsure, and a real face may go on reacting.", "rev-vdW-DF2": 473.0, "r²SCAN+rVV10": 473.0, "optB88-vdW": 498.0}, {"member": "W(CO)6", "note": "None up to 923 K in rev-vdW-DF2, r²SCAN+rVV10, optB88-vdW and RPBE. Any metal from the precursor by itself grows at this compound face's rates, though it would soon cover the face, so such growth may be false. The precursor's carbon has no sink in the model's main runs, so any that stays shuts the face, and limits the growth by assumption. A lack of deposition by the precursor alone, or a window's upper end, is therefore no sign that it's stable. In the other limit, if its carbon can also become graphite with no barrier, which may be too easy, the precursor alone first goes on depositing at 250 °C in rev-vdW-DF2. Only bare C atoms and chains become graphite, so any other fragments can jam the face, and delay that by over 100 K."}], "agreement": {"margin": 25.0, "all methods": {"on_each_member's_sign": {"agree": 3, "disagree": 0}, "on_each_pair's_order": {"agree": 1, "disagree": 0, "too_close_to_tell": 2}}, "r²SCAN+rVV10 against rev-vdW-DF2": {"on_each_member's_sign": {"agree": 3, "disagree": 0}, "on_each_pair's_order": {"agree": 2, "disagree": 0, "too_close_to_tell": 1}, "mean_difference": -25.0, "mean_absolute_difference_as_percent_of_the_mean_size": 5.8, "mean_absolute_difference_in_changes_between_members_as_percent_of_their_mean_size": 42.9}, "optB88-vdW against rev-vdW-DF2": {"on_each_member's_sign": {"agree": 3, "disagree": 0}, "on_each_pair's_order": {"agree": 1, "disagree": 0, "too_close_to_tell": 2}, "mean_difference": -50.0, "mean_absolute_difference_as_percent_of_the_mean_size": 15.5, "mean_absolute_difference_in_changes_between_members_as_percent_of_their_mean_size": 114.3}}}, {"quantity": "the lowest temperature at which the precursor by itself goes on depositing if its carbon can also become graphite with no barrier, in K", "methods_and_checks": ["Our own mean-field simulations of thermal ALD on one face of the film, every 25 °C from 50 to 650 °C, with rate constants from plane-wave DFT: rev-vdW-DF2's structures and vibrations, and each functional's single points. Doses are 10 Pa of the precursor for 2 s and 100 Pa of each co-reactant for 10 s. optB88-vdW is close kin to rev-vdW-DF2, and RPBE has no dispersion, which can give a molecule a false barrier to landing. The model has only the film's own surface and buries free carbon only where a quantity says so, so it can miss the decomposition that ends a real window. It assumes that by-products never return, so that an uphill cycle can run, that a dose of Si or B limits itself, and that just one layer of a compound film can react in a cycle, and mixes freely. It also assumes that H and a co-reactant's own species don't crowd the precursor's, though in DFT's layers they do. Many windows rest on that, so a note gives rev-vdW-DF2's value with shared crowding where it differs. Each cycle has its own list of steps, whose choice can change a carbon-bearing precursor's growth hundreds of times, and decide whether there is any. A full layer can jam, since a step's products need their whole size in it, which can give a false lack of growth. Growth can be very sensitive to those sizes: making one residue 7% smaller cut one cycle's a hundredfold, and giving fragments that differ only in H their own sizes, in place of one, moved some onsets by over 200 K, in several functionals alike. Growth counts as the film's where it's near its composition, the precursor doesn't go on depositing with its residues, and no one foreign solid stays favoured, with over one atom a nm² of its foreign elements on the face, through all the doses (in unlimited growth, the precursor's) of the last cycle, or of most of the last ones where they swing. One usually is after some dose, so a real film may be impure. Growth doesn't count as self-limited where a longer dose of the precursor, or of a co-reactant with Al or Zn, was found to raise the deposit steeply, to several layers. All four functionals put every checked deposition from a halide, a carbonyl or RuO4 too far uphill, by about half of its enthalpy's mean size, so a lack of growth, or etching, may be false even where they agree. This model missed our pass mark against published processes (70% of each outcome right, and temperatures within 50 K, better than guessing their median and 75% in order). So did an earlier version, whose cases guided its changes. It ran at its own doses, on flat faces, and is fitted to no case, but wasn't built blind to any. Growth counted, self-limited or not, at any temperature that the paper tried, unless one foreign solid stayed favoured. The figures are rev-vdW-DF2's. Its new cases are too few for a pass. Of 6 processes that grew the metal, it grew it in 3, but all of those are just old cases with one more dose. In 6 that grew an oxide or a nitride, it grew no metal, but nothing else either. For 7 precursors, its temperatures of decomposition were a mean 219 K from the published ones (42% of the absolute temperature; +162 K with its sign), or 120 K (23%; +40 K) if their carbon can become graphite, against 85 K for guessing their median. Many of the published ones are only upper bounds, and one is disputed. On the old cases, which are no test of the changes, it grew the metal in 19 of the 24 that did (RPBE in 4, and rev-vdW-DF2 in 2 if every adsorbate crowds every other), and wrongly in 3 of the 11 that didn't. It was off by 78 K (16%; +58 K) in 18 lowest reported temperatures of growth, against 47 K for guessing, and by 267 K (50%; +255 K) in 8 of decomposition, or 126 K (24%; +37 K) with graphite, against 86 K. Temperatures outside 50 to 650 °C count as those ends, and without graphite 9 of the 15 precursors didn't decompose below 650 °C. Most of the processes that grew the metal burn the ligands of Ru, Rh or Ir, and none confirms the model's growth from a chloride, or of a silicide or an aluminide. The model also missed our pass mark on published processes for Co, Cu, Ni, Pt, W and four nitrides, with no silicide or aluminide among them. They were listed beforehand, but the model was then changed after runs on closely related cycles, and a few weren't calculated. In rev-vdW-DF2 it grew the metal in 13 of 15 that did (7 if every adsorbate crowds every other, and 4 in RPBE), though two of those were only a Cu precursor's own decomposition. The count stayed at 13 until more of nitrogen's steps were added, which made it 14, but that came after these results had been seen, so the gain is no test. It grew the metal in just 2 of 12 more that had been set aside as poorer tests. It grew a conducting nitride in 2 of 10 that did, and only from 450 °C. Of 28 that gave an oxide, another nitride or nothing, it wrongly grew the conductor in 11 (4 with that crowding), and nothing in 14. With O₂ or O₃ as the only co-reactant, all 12 processes of Co, Cu, Ni and W really gave oxides, but it gave the metal in 7. It was off by a mean 122 K (23% of the absolute temperature; +89 K with its sign) in 11 lowest reported temperatures of growth, most of all on the nitrides, against 79 K for guessing their median. In 11 temperatures of decomposition, many only bounds and none on Cu or Ni, it was off by 264 K (51%; +264 K), or 135 K (26%; +84 K) with graphite, against 66 K. Those figures count as 650 °C the 2 that didn't grow below that, and the 7 that didn't decompose (1 with graphite)."], "members": [{"member": "W((CH3)3CN)2(N(CH3)2)2", "note": "No temperature can be given in RPBE. Any metal from the precursor by itself grows at this compound face's rates, though it would soon cover the face, so such growth may be false. The precursor's carbon has no sink in the model's main runs, so any that stays shuts the face, and limits the growth by assumption. A lack of deposition by the precursor alone, or a window's upper end, is therefore no sign that it's stable. In the other limit, if its carbon can also become graphite with no barrier, which may be too easy, the precursor alone first goes on depositing at 600 °C in rev-vdW-DF2. Only bare C atoms and chains become graphite, so any other fragments can jam the face, and delay that by over 100 K. Near or below the simulated amounts of N*, DFT's layers rebuild the face or react, so their saturation is unsure, and a real face may go on reacting.", "rev-vdW-DF2": 873.0, "r²SCAN+rVV10": 873.0, "optB88-vdW": 873.0}, {"member": "W(C6H6)2", "note": "No temperature can be given in r²SCAN+rVV10, optB88-vdW and RPBE. The precursor's carbon has no sink in the model's main runs, so any that stays shuts the face, and limits the growth by assumption. A lack of deposition by the precursor alone, or a window's upper end, is therefore no sign that it's stable. In the other limit, if its carbon can also become graphite with no barrier, which may be too easy, the precursor alone first goes on depositing at 650 °C in rev-vdW-DF2. Only bare C atoms and chains become graphite, so any other fragments can jam the face, and delay that by over 100 K.", "rev-vdW-DF2": 923.0}, {"member": "W(CH3)6", "note": "No temperature can be given in RPBE. With shared crowding, 573 K. Any metal from the precursor by itself grows at this compound face's rates, though it would soon cover the face, so such growth may be false. The precursor's carbon has no sink in the model's main runs, so any that stays shuts the face, and limits the growth by assumption. A lack of deposition by the precursor alone, or a window's upper end, is therefore no sign that it's stable. In the other limit, if its carbon can also become graphite with no barrier, which may be too easy, the precursor alone first goes on depositing at 275 °C in rev-vdW-DF2. Only bare C atoms and chains become graphite, so any other fragments can jam the face, and delay that by over 100 K. Near or below the simulated amounts of CHC*, DFT's layers rebuild the face or react, so their saturation is unsure, and a real face may go on reacting.", "rev-vdW-DF2": 548.0, "r²SCAN+rVV10": 523.0, "optB88-vdW": 573.0}, {"member": "W(CO)6", "note": "No temperature can be given in RPBE. Any metal from the precursor by itself grows at this compound face's rates, though it would soon cover the face, so such growth may be false. The precursor's carbon has no sink in the model's main runs, so any that stays shuts the face, and limits the growth by assumption. A lack of deposition by the precursor alone, or a window's upper end, is therefore no sign that it's stable. In the other limit, if its carbon can also become graphite with no barrier, which may be too easy, the precursor alone first goes on depositing at 250 °C in rev-vdW-DF2. Only bare C atoms and chains become graphite, so any other fragments can jam the face, and delay that by over 100 K.", "rev-vdW-DF2": 523.0, "r²SCAN+rVV10": 573.0, "optB88-vdW": 523.0}], "agreement": {"margin": 25.0, "all methods": {"on_each_member's_sign": {"agree": 3, "disagree": 0}, "on_each_pair's_order": {"agree": 2, "disagree": 1}}, "r²SCAN+rVV10 against rev-vdW-DF2": {"on_each_member's_sign": {"agree": 3, "disagree": 0}, "on_each_pair's_order": {"agree": 2, "disagree": 0, "too_close_to_tell": 1}, "mean_difference": 8.33, "mean_absolute_difference_as_percent_of_the_mean_size": 3.9, "mean_absolute_difference_in_changes_between_members_as_percent_of_their_mean_size": 21.4}, "optB88-vdW against rev-vdW-DF2": {"on_each_member's_sign": {"agree": 3, "disagree": 0}, "on_each_pair's_order": {"agree": 2, "disagree": 0, "too_close_to_tell": 1}, "mean_difference": 8.33, "mean_absolute_difference_as_percent_of_the_mean_size": 1.3, "mean_absolute_difference_in_changes_between_members_as_percent_of_their_mean_size": 7.1}}}, {"quantity": "the width of the film's window of self-limited growth up to 400 °C, in K (25 for each temperature in it)", "methods_and_checks": ["Our own mean-field simulations of thermal ALD on one face of the film, every 25 °C from 50 to 650 °C, with rate constants from plane-wave DFT: rev-vdW-DF2's structures and vibrations, and each functional's single points. Doses are 10 Pa of the precursor for 2 s and 100 Pa of each co-reactant for 10 s. optB88-vdW is close kin to rev-vdW-DF2, and RPBE has no dispersion, which can give a molecule a false barrier to landing. The model has only the film's own surface and buries free carbon only where a quantity says so, so it can miss the decomposition that ends a real window. It assumes that by-products never return, so that an uphill cycle can run, that a dose of Si or B limits itself, and that just one layer of a compound film can react in a cycle, and mixes freely. It also assumes that H and a co-reactant's own species don't crowd the precursor's, though in DFT's layers they do. Many windows rest on that, so a note gives rev-vdW-DF2's value with shared crowding where it differs. Each cycle has its own list of steps, whose choice can change a carbon-bearing precursor's growth hundreds of times, and decide whether there is any. A full layer can jam, since a step's products need their whole size in it, which can give a false lack of growth. Growth can be very sensitive to those sizes: making one residue 7% smaller cut one cycle's a hundredfold, and giving fragments that differ only in H their own sizes, in place of one, moved some onsets by over 200 K, in several functionals alike. Growth counts as the film's where it's near its composition, the precursor doesn't go on depositing with its residues, and no one foreign solid stays favoured, with over one atom a nm² of its foreign elements on the face, through all the doses (in unlimited growth, the precursor's) of the last cycle, or of most of the last ones where they swing. One usually is after some dose, so a real film may be impure. Growth doesn't count as self-limited where a longer dose of the precursor, or of a co-reactant with Al or Zn, was found to raise the deposit steeply, to several layers. All four functionals put every checked deposition from a halide, a carbonyl or RuO4 too far uphill, by about half of its enthalpy's mean size, so a lack of growth, or etching, may be false even where they agree. This model missed our pass mark against published processes (70% of each outcome right, and temperatures within 50 K, better than guessing their median and 75% in order). So did an earlier version, whose cases guided its changes. It ran at its own doses, on flat faces, and is fitted to no case, but wasn't built blind to any. Growth counted, self-limited or not, at any temperature that the paper tried, unless one foreign solid stayed favoured. The figures are rev-vdW-DF2's. Its new cases are too few for a pass. Of 6 processes that grew the metal, it grew it in 3, but all of those are just old cases with one more dose. In 6 that grew an oxide or a nitride, it grew no metal, but nothing else either. For 7 precursors, its temperatures of decomposition were a mean 219 K from the published ones (42% of the absolute temperature; +162 K with its sign), or 120 K (23%; +40 K) if their carbon can become graphite, against 85 K for guessing their median. Many of the published ones are only upper bounds, and one is disputed. On the old cases, which are no test of the changes, it grew the metal in 19 of the 24 that did (RPBE in 4, and rev-vdW-DF2 in 2 if every adsorbate crowds every other), and wrongly in 3 of the 11 that didn't. It was off by 78 K (16%; +58 K) in 18 lowest reported temperatures of growth, against 47 K for guessing, and by 267 K (50%; +255 K) in 8 of decomposition, or 126 K (24%; +37 K) with graphite, against 86 K. Temperatures outside 50 to 650 °C count as those ends, and without graphite 9 of the 15 precursors didn't decompose below 650 °C. Most of the processes that grew the metal burn the ligands of Ru, Rh or Ir, and none confirms the model's growth from a chloride, or of a silicide or an aluminide. The model also missed our pass mark on published processes for Co, Cu, Ni, Pt, W and four nitrides, with no silicide or aluminide among them. They were listed beforehand, but the model was then changed after runs on closely related cycles, and a few weren't calculated. In rev-vdW-DF2 it grew the metal in 13 of 15 that did (7 if every adsorbate crowds every other, and 4 in RPBE), though two of those were only a Cu precursor's own decomposition. The count stayed at 13 until more of nitrogen's steps were added, which made it 14, but that came after these results had been seen, so the gain is no test. It grew the metal in just 2 of 12 more that had been set aside as poorer tests. It grew a conducting nitride in 2 of 10 that did, and only from 450 °C. Of 28 that gave an oxide, another nitride or nothing, it wrongly grew the conductor in 11 (4 with that crowding), and nothing in 14. With O₂ or O₃ as the only co-reactant, all 12 processes of Co, Cu, Ni and W really gave oxides, but it gave the metal in 7. It was off by a mean 122 K (23% of the absolute temperature; +89 K with its sign) in 11 lowest reported temperatures of growth, most of all on the nitrides, against 79 K for guessing their median. In 11 temperatures of decomposition, many only bounds and none on Cu or Ni, it was off by 264 K (51%; +264 K), or 135 K (26%; +84 K) with graphite, against 66 K. Those figures count as 650 °C the 2 that didn't grow below that, and the 7 that didn't decompose (1 with graphite)."], "members": [{"member": "W((CH3)3CN)2(N(CH3)2)2", "note": "Any metal from the precursor by itself grows at this compound face's rates, though it would soon cover the face, so such growth may be false. The precursor's carbon has no sink in the model's main runs, so any that stays shuts the face, and limits the growth by assumption. A lack of deposition by the precursor alone, or a window's upper end, is therefore no sign that it's stable. In the other limit, if its carbon can also become graphite with no barrier, which may be too easy, the precursor alone first goes on depositing at 600 °C in rev-vdW-DF2. Only bare C atoms and chains become graphite, so any other fragments can jam the face, and delay that by over 100 K. Near or below the simulated amounts of N* and Si*, DFT's layers rebuild the face or react, so their saturation is unsure, and a real face may go on reacting.", "rev-vdW-DF2": 0.0, "r²SCAN+rVV10": 0.0, "optB88-vdW": 0.0, "RPBE": 0.0}, {"member": "W(C6H6)2", "note": "The precursor's carbon has no sink in the model's main runs, so any that stays shuts the face, and limits the growth by assumption. A lack of deposition by the precursor alone, or a window's upper end, is therefore no sign that it's stable. In the other limit, if its carbon can also become graphite with no barrier, which may be too easy, the precursor alone first goes on depositing at 650 °C in rev-vdW-DF2. Only bare C atoms and chains become graphite, so any other fragments can jam the face, and delay that by over 100 K. Near or below the simulated amounts of Si*, DFT's layers rebuild the face or react, so their saturation is unsure, and a real face may go on reacting.", "rev-vdW-DF2": 0.0, "r²SCAN+rVV10": 0.0, "optB88-vdW": 0.0, "RPBE": 0.0}, {"member": "W(CH3)6", "note": "Any metal from the precursor by itself grows at this compound face's rates, though it would soon cover the face, so such growth may be false. The precursor's carbon has no sink in the model's main runs, so any that stays shuts the face, and limits the growth by assumption. A lack of deposition by the precursor alone, or a window's upper end, is therefore no sign that it's stable. In the other limit, if its carbon can also become graphite with no barrier, which may be too easy, the precursor alone first goes on depositing at 275 °C in rev-vdW-DF2. Only bare C atoms and chains become graphite, so any other fragments can jam the face, and delay that by over 100 K. Near or below the simulated amounts of CHC* and Si*, DFT's layers rebuild the face or react, so their saturation is unsure, and a real face may go on reacting.", "rev-vdW-DF2": 0.0, "r²SCAN+rVV10": 0.0, "optB88-vdW": 0.0, "RPBE": 0.0}, {"member": "W(CO)6", "note": "Any metal from the precursor by itself grows at this compound face's rates, though it would soon cover the face, so such growth may be false. The precursor's carbon has no sink in the model's main runs, so any that stays shuts the face, and limits the growth by assumption. A lack of deposition by the precursor alone, or a window's upper end, is therefore no sign that it's stable. In the other limit, if its carbon can also become graphite with no barrier, which may be too easy, the precursor alone first goes on depositing at 250 °C in rev-vdW-DF2. Only bare C atoms and chains become graphite, so any other fragments can jam the face, and delay that by over 100 K. Near or below the simulated amounts of Si*, DFT's layers rebuild the face or react, so their saturation is unsure, and a real face may go on reacting.", "rev-vdW-DF2": 0.0, "r²SCAN+rVV10": 0.0, "optB88-vdW": 0.0, "RPBE": 0.0}, {"member": "WBr5", "note": "With shared crowding, 0 K. Any metal from the precursor by itself grows at this compound face's rates, though it would soon cover the face, so such growth may be false. WBr4 (which is assumed to be as volatile as WCl4) leaves as fast as its vapour pressure in the model allows at 150 °C in rev-vdW-DF2; 200 °C in optB88-vdW. That rate is an upper bound, and the pressure can be several powers of ten off, so any etching, onset or end of growth there is unsure. Whether the film grows up to 400 °C in rev-vdW-DF2 is reversed if a metal atom can join or leave the film with one halogen, as at a kink. In rev-vdW-DF2 at 275 to 400 °C a dose converts or removes nearly all of the main solid in the one layer within reach, so with a deeper reach it might go on. Near or below the simulated amounts of Br* and Si*, DFT's layers rebuild the face or react, so their saturation is unsure, and a real face may go on reacting.", "rev-vdW-DF2": 150.0, "optB88-vdW": 100.0, "RPBE": 0.0}, {"member": "WCl5", "note": "With shared crowding, 0 K. At 375 °C rev-vdW-DF2 favours solid WCl3 after WCl5, by 0.11 eV an atom. The model keeps such atoms on top, for another dose to remove, so a real film may be less pure, or that solid. WCl4 leaves as fast as its vapour pressure in the model allows at 125 to 150 °C in rev-vdW-DF2; 75 °C in r²SCAN+rVV10; 175 °C in optB88-vdW. That rate is an upper bound, and the pressure can be several powers of ten off, so any etching, onset or end of growth there is unsure. Up to 400 °C the film is etched as WCl4 in only some functionals (375 to 400 °C in RPBE), so that may be their error. Whether the film grows up to 400 °C in rev-vdW-DF2 is reversed if a metal atom can join or leave the film with one halogen, as at a kink. In rev-vdW-DF2 at 275 to 400 °C a dose converts or removes nearly all of the main solid in the one layer within reach, so with a deeper reach it might go on. Near or below the simulated amounts of Cl* and Si*, DFT's layers rebuild the face or react, so their saturation is unsure, and a real face may go on reacting.", "rev-vdW-DF2": 100.0, "r²SCAN+rVV10": 25.0, "optB88-vdW": 100.0, "RPBE": 0.0}, {"member": "WCl6", "note": "With shared crowding, 0 K. At 375 °C rev-vdW-DF2 favours solid WCl3 after WCl6, by 0.11 eV an atom. The model keeps such atoms on top, for another dose to remove, so a real film may be less pure, or that solid. Up to 400 °C the film is etched as WCl5 in only some functionals (325 °C in RPBE), so that may be their error. Up to 400 °C the film is etched as WCl4 in only some functionals (350 to 400 °C in RPBE), so that may be their error. Whether the film grows up to 400 °C in rev-vdW-DF2 is reversed if a metal atom can join or leave the film with one halogen, as at a kink. In rev-vdW-DF2 at 250 to 400 °C a dose converts or removes nearly all of the main solid in the one layer within reach, so with a deeper reach it might go on. Near or below the simulated amounts of Cl* and Si*, DFT's layers rebuild the face or react, so their saturation is unsure, and a real face may go on reacting.", "r²SCAN+rVV10": 0.0, "optB88-vdW": 50.0, "RPBE": 0.0}, {"member": "WF6", "note": "With shared crowding, 0 K. In rev-vdW-DF2 at 300 to 400 °C a dose converts or removes nearly all of the main solid in the one layer within reach, so with a deeper reach it might go on. Near or below the simulated amounts of F* and Si*, DFT's layers rebuild the face or react, so their saturation is unsure, and a real face may go on reacting.", "rev-vdW-DF2": 100.0, "RPBE": 0.0}, {"member": "WO2Cl2", "note": "SiO leaves as fast as its vapour pressure in the model allows at 550 to 650 °C in rev-vdW-DF2; 550 to 650 °C in optB88-vdW; 425 to 475 °C in RPBE. That rate is an upper bound, and the pressure can be several powers of ten off, so any etching, onset or end of growth there is unsure. In rev-vdW-DF2 WO2Cl2's dose is over 10,000 times its vapour pressure at 50 °C, so it would probably just condense there. The model doesn't let it, so any growth there may be false. Near or below the simulated amounts of O* and Si*, DFT's layers rebuild the face or react, so their saturation is unsure, and a real face may go on reacting.", "rev-vdW-DF2": 0.0, "r²SCAN+rVV10": 0.0, "optB88-vdW": 0.0, "RPBE": 0.0}, {"member": "WOCl4", "note": "SiO or WOCl3 leaves as fast as its vapour pressure in the model allows at 550 to 625 °C in rev-vdW-DF2; 150 and 550 to 650 °C in optB88-vdW; 425 to 450 °C in RPBE. That rate is an upper bound, and the pressure can be several powers of ten off, so any etching, onset or end of growth there is unsure. Near or below the simulated amounts of O* and Si*, DFT's layers rebuild the face or react, so their saturation is unsure, and a real face may go on reacting.", "rev-vdW-DF2": 0.0, "r²SCAN+rVV10": 0.0, "optB88-vdW": 0.0, "RPBE": 0.0}, {"member": "WOF4", "note": "SiO leaves as fast as its vapour pressure in the model allows at 550 to 600 °C in rev-vdW-DF2; 550 to 650 °C in optB88-vdW. That rate is an upper bound, and the pressure can be several powers of ten off, so any etching, onset or end of growth there is unsure. Near or below the simulated amounts of F*, O* and Si*, DFT's layers rebuild the face or react, so their saturation is unsure, and a real face may go on reacting.", "rev-vdW-DF2": 0.0, "r²SCAN+rVV10": 0.0, "optB88-vdW": 0.0, "RPBE": 0.0}]}]}